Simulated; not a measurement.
{"series": "Wet etching by H₂O₂ with HF, as an oxidant, with 3 further water molecules: Si–H, with H or SiH₃ on the centre", "what_changes": "the number of SiH₃ groups on the centre", "about": "These values are gathered from the members' own records, and the series may have further members that aren't given here. A pair of members is compared in the methods that have both. The methods disagree on it if two put it in opposite orders, each by more than any stated margin, and it's otherwise too close to tell if one is within that margin. Signs are counted likewise. A percentage is null where the mean size is within the margin. Agreement between methods doesn't show that they're right.", "quantities": [{"quantity": "the free-energy barrier at 25 °C, in kJ/mol, as the largest rise from the separate reactants, their complex or an intermediate", "methods_and_checks": ["Each cluster is a free molecule, whose name gives the bond that breaks after a dash, or as atoms 1 and 2 of its SMILES, and one step's rate isn't a film's etch rate. The functionals' values are def2-TZVPD single points by PySCF 2.15.1, in SMD water unless another continuum is named, on B3LYP-D4's structures, which a learned potential proposed, and with B3LYP-D4's vibrations. Any CCSD(T) is Psi4 1.11's DLPNO, with MP2's correction to the basis limit and ωB97M-V's solvation. The separate reactants are the cluster alone, and the etchant with its waters, each at 1 mol/L but for water, which is pure. Every method's barrier is along the path whose top is the lowest found by ωB97M-V, though it may start from a minimum beside that path, and every method's highest free energy is on that same path, which needn't be the lowest by the other methods. These calculations missed their check against measurements. ωB97M-V's barriers are 13 kJ/mol (17%) off on average for molecules in water, and order 49 of 53 clearly different pairs rightly, but its differences are about as far off as the measured ones are large. Against films' etch rates it's 27 kJ/mol (30%) off for Si, Ge and their compounds, and 44 (54%) too low for metals' oxides. It orders only 24 of 35 clear pairs of films rightly, and wrongly makes nitride faster than silica in dilute HF, and Ge slower than Si in H₂O₂.", "In our oxidations by peroxides, ωB97M-V is on average 14 kJ/mol (about 12% of the barrier) above CCSD(T) at 100 highest saddles whose O–O is over 1.7 Å, by up to 49, but on average level with it at 292 shorter ones. So a barrier with a long O–O is probably too high, and its choice between two mechanisms with unlike O–O lengths is unreliable.", "The products' complex is the lowest oxidised form that was found, which may lie further steps beyond the last saddle.", "The etchant's parts start together, and the cost of bringing them together from a dilute bath is left out."], "members": [{"member": "SiH₃–H", "note": "Oxidation in one step. Its zero leaves out the coming together of HF and H₂O₂ from a dilute bath, whose free energy is +10 kJ/mol by ωB97M-V at 1 mol/L, from three waters round each.", "ωB97M-V": 139.8, "PBE0-D3(BJ)": 125.6, "r²SCAN-D4": 98.9, "LC-ωPBE-D3(BJ)": 157.1, "CCSD(T)": 142.1, "ωB97M-V in C-PCM": 143.6}, {"member": "SiH₂(SiH₃)–H", "note": "Oxidation in several steps. Its zero leaves out the coming together of HF and H₂O₂ from a dilute bath, whose free energy is +10 kJ/mol by ωB97M-V at 1 mol/L, from three waters round each.", "ωB97M-V": 140.6, "PBE0-D3(BJ)": 129.9, "r²SCAN-D4": 105.3, "LC-ωPBE-D3(BJ)": 153.6, "CCSD(T)": 148.1, "ωB97M-V in C-PCM": 154.0}, {"member": "SiH(SiH₃)₂–H", "note": "Oxidation in one step. Its zero leaves out the coming together of HF and H₂O₂ from a dilute bath, whose free energy is +10 kJ/mol by ωB97M-V at 1 mol/L, from three waters round each. Its record lists a doubt.", "ωB97M-V": 145.7, "PBE0-D3(BJ)": 130.7, "r²SCAN-D4": 103.6, "LC-ωPBE-D3(BJ)": 164.9, "CCSD(T)": 145.8, "ωB97M-V in C-PCM": 151.3}, {"member": "Si(SiH₃)₃–H", "note": "Oxidation in one step. Its zero leaves out the coming together of HF and H₂O₂ from a dilute bath, whose free energy is +10 kJ/mol by ωB97M-V at 1 mol/L, from three waters round each. Its record lists a doubt.", "ωB97M-V": 146.0, "PBE0-D3(BJ)": 131.3, "LC-ωPBE-D3(BJ)": 164.2, "ωB97M-V in C-PCM": 152.8}]}, {"quantity": "the path's highest free energy above the separate reactants at 25 °C, in kJ/mol", "methods_and_checks": ["Each cluster is a free molecule, whose name gives the bond that breaks after a dash, or as atoms 1 and 2 of its SMILES, and one step's rate isn't a film's etch rate. The functionals' values are def2-TZVPD single points by PySCF 2.15.1, in SMD water unless another continuum is named, on B3LYP-D4's structures, which a learned potential proposed, and with B3LYP-D4's vibrations. Any CCSD(T) is Psi4 1.11's DLPNO, with MP2's correction to the basis limit and ωB97M-V's solvation. The separate reactants are the cluster alone, and the etchant with its waters, each at 1 mol/L but for water, which is pure. Every method's barrier is along the path whose top is the lowest found by ωB97M-V, though it may start from a minimum beside that path, and every method's highest free energy is on that same path, which needn't be the lowest by the other methods. These calculations missed their check against measurements. ωB97M-V's barriers are 13 kJ/mol (17%) off on average for molecules in water, and order 49 of 53 clearly different pairs rightly, but its differences are about as far off as the measured ones are large. Against films' etch rates it's 27 kJ/mol (30%) off for Si, Ge and their compounds, and 44 (54%) too low for metals' oxides. It orders only 24 of 35 clear pairs of films rightly, and wrongly makes nitride faster than silica in dilute HF, and Ge slower than Si in H₂O₂.", "In our oxidations by peroxides, ωB97M-V is on average 14 kJ/mol (about 12% of the barrier) above CCSD(T) at 100 highest saddles whose O–O is over 1.7 Å, by up to 49, but on average level with it at 292 shorter ones. So a barrier with a long O–O is probably too high, and its choice between two mechanisms with unlike O–O lengths is unreliable.", "The products' complex is the lowest oxidised form that was found, which may lie further steps beyond the last saddle.", "The etchant's parts start together, and the cost of bringing them together from a dilute bath is left out."], "members": [{"member": "SiH₃–H", "ωB97M-V": 139.8, "PBE0-D3(BJ)": 125.6, "r²SCAN-D4": 98.9, "LC-ωPBE-D3(BJ)": 157.1, "CCSD(T)": 142.1, "ωB97M-V in C-PCM": 143.6}, {"member": "SiH₂(SiH₃)–H", "ωB97M-V": 140.6, "PBE0-D3(BJ)": 129.9, "r²SCAN-D4": 105.3, "LC-ωPBE-D3(BJ)": 153.6, "CCSD(T)": 148.1, "ωB97M-V in C-PCM": 154.0}, {"member": "SiH(SiH₃)₂–H", "ωB97M-V": 145.7, "PBE0-D3(BJ)": 130.7, "r²SCAN-D4": 103.6, "LC-ωPBE-D3(BJ)": 164.9, "CCSD(T)": 145.8, "ωB97M-V in C-PCM": 151.3}, {"member": "Si(SiH₃)₃–H", "ωB97M-V": 146.0, "PBE0-D3(BJ)": 131.3, "LC-ωPBE-D3(BJ)": 164.2, "ωB97M-V in C-PCM": 152.8}]}]}